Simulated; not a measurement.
{"property": "how strain changes a point defect's energies", "host": "crystalline InGaZnO4 with Ga and Zn ordered", "formula": "InGaZnO4", "defect": "Mg on a site of Zn paired with an interstitial F", "symbol": "Mg_Zn–F_i", "method": "Plane-wave PAW DFT, in a supercell of 168 sites with one k-point away from Γ, Gaussian smearing of 0.01 eV and no symmetry, at 0 K and without vibrations, dispersion or spin–orbit coupling. Each charge starts from its own lowest site, structure and spin, which a search of many sites, rebonded shapes and random moves had found in r²SCAN and HSE06, without strain and with an older build. HSE06 relaxed the atoms to 0.005 eV/Å without strain, and to 0.01 at each strain of the series. DD-r²SCAN and r²SCAN each moved the atoms again, without strain. Each method has its own lattice and elastic constants, and its cutoff's middle is 510 eV in HSE06, 570 eV in DD-r²SCAN and 570 eV in r²SCAN. DD-r²SCAN is a dielectric-dependent global hybrid on r²SCAN, whose 24.7% of exact exchange is the inverse of r²SCAN's optical permittivity. Each relaxed cell was searched for lower electronic states. A strained one starts from the unstrained structure and magnetic order, so another form may come lower under strain. Dipoles come from the stress less the perfect supercell's, averaged over the defect's own symmetry. Charged formation energies have Kumagai and Oba's correction, with r²SCAN's static permittivity and its slope in the strain. Their dipoles take the band edge's own slope, in place of the program's estimated offset.", "known_error": "Against measurements, and as a share of their mean size, HSE06 missed the volumes of 12 dopants in Si, Ge, GaAs and diamond by 20% on average, the pressure shifts of 16 levels in Si, Ge, GaAs and InP by 19%, and the traceless dipoles of 6 defects in Si and diamond by 26%, with every clear sign right. Most of those levels' shifts are largely the band's own. No other host was checked, and so no oxide or nitride.", "definitions": "Strain and stress are positive in tension. The conventional cell's a lies along x and its b in the plane of x and y, and tensors are listed as xx, yy, zz, yz, xz and xy. The elastic dipole is minus the formation energy's slope in the strain, with the atoms' chemical potentials fixed. The relaxation volume is that energy's slope in the pressure, where 1 Å³ is 6.24 meV/GPa. It's the crystal's change of volume at a fixed number of sites. An atom's listed neighbours are only its nearest, and may leave out bonds that are over about a tenth longer. A charged defect's values depend on where its electrons go, and have the Fermi level tied to the valence band's top unless they name the conduction band. Where a strain splits either edge, dipoles and slopes take its mean, while the series takes the highest valence state and the lowest conduction one. Under biaxial strain the crystal is a film on the named plane with a free face, and under uniaxial stress a bar along the named direction with free sides, both by linear elasticity. The values hold only for the printed form and its copies under the host's symmetry. Any form on an unlike site or along an unlike bond wasn't strained, though it can lie close in energy and have slopes of the other sign.", "notes": ["By the search it can also take the charge 0, +1 and +2, at which it wasn't strained."], "host_crystal": {"space_group": "P2/m", "a_b_c_Å": {"HSE06": [5.751, 3.292, 8.862], "DD-r²SCAN": [5.718, 3.272, 8.774], "r²SCAN": [5.758, 3.296, 8.828]}, "β_in_HSE06_degrees": 103.1, "volume_per_atom_Å3": {"HSE06": 11.67, "DD-r²SCAN": 11.42, "r²SCAN": 11.65}, "bulk_modulus_GPa": {"HSE06": 171, "DD-r²SCAN": 189, "r²SCAN": 176}, "elastic_constants_in_HSE06_GPa": {"C11": 278, "C12": 146, "C13": 133, "C15": 8, "C22": 283, "C23": 132, "C25": -10, "C33": 206, "C35": 2, "C44": 73, "C46": -11, "C55": 71, "C66": 66}, "band_gap_eV": {"HSE06": 3.03, "DD-r²SCAN": 4.2, "r²SCAN": 1.79}, "gap_under_pressure_meV_per_GPa": {"HSE06": 23.1, "DD-r²SCAN": 23.0, "r²SCAN": 19.7}, "dipole_to_add_per_unit_charge_for_the_conduction_band_in_HSE06_eV": [6.1, 8.3, 1.0, 0.0, 0.0, 0.0]}, "states": [{"charge": -1, "net_spin_μB": 0, "structure_in_HSE06": {"point_group_within_0.1_Å": "1", "in_words": "One Mg has 1 F at 1.91 Å and 5 O at 2.02 to 2.23 Å, and lies on a site of Zn, which in the perfect crystal has 5 neighbours at a mean 2.06 Å. One F lies between the sites, with 1 Mg at 1.91 Å, 1 Ga at 1.94 Å and 1 Zn at 2.00 Å.", "nearest_atoms_Å": ["Mg -0.46 -0.79 0.29", "F 0.46 0.79 -0.29", "Ga 2.31 0.80 0.31", "Zn -0.49 2.46 0.26", "O -1.52 -2.47 0.60", "O -0.49 -0.93 -1.75", "O -1.70 0.82 0.71", "O 1.60 -1.01 0.63", "O -0.59 -0.83 2.52"]}, "Bader_charges_and_volumes_in_HSE06": "Mg +1.76 e and 4.7 Å³; F -0.84 e and 9.7 Å³; the perfect host's Ga +1.99 e and 8.0 Å³; the perfect host's In +1.98 e and 11.6 Å³; the perfect host's O -1.33 e and 13.1 Å³; the perfect host's Zn +1.35 e and 9.8 Å³", "elastic_dipole_eV": {"HSE06": [10.0, 13.0, 1.3, 0.5, 0.4, -0.3], "DD-r²SCAN": [10.3, 13.4, 0.9, 0.5, 0.4, -0.3], "r²SCAN": [9.5, 12.3, 0.5, 0.5, 0.6, -0.3]}, "relaxation_volume_Å3": {"HSE06": 5.7, "DD-r²SCAN": 5.5, "r²SCAN": 5.5}, "relaxation_volume_with_the_Fermi_level_at_the_conduction_band_Å3": {"HSE06": 2.1, "DD-r²SCAN": 1.8, "r²SCAN": 2.3}, "slopes_of_the_formation_energy": {"meV_per_%_of_biaxial_strain": {"(0 0 1)": {"HSE06": -213, "DD-r²SCAN": -226, "r²SCAN": -211}}, "meV_per_%_of_strain_under_uniaxial_stress": {"[1 0 0]": {"HSE06": -53, "DD-r²SCAN": -52, "r²SCAN": -50}}}}], "agreement_of_the_methods": "Each of the defect's volumes and slopes has 3 methods. Of the 4 that aren't close to zero, they agree on every sign, and their range is a median 7% of the largest size.", "series_in_HSE06": {"hydrostatic_pressure": {"volume_change_%": [-1.5, 0.0, 1.5], "pressure_GPa": [2.68, 0.0, -2.45], "band_gap_eV": [3.092, 3.032, 2.974], "charge_-1": {"change_in_formation_energy_meV": [89, 0, -96], "mean_distance_from_Mg_to_its_1_nearest_F_Å": [1.913, 1.914, 1.914], "mean_distance_from_F_to_its_1_nearest_Mg_Å": [1.913, 1.914, 1.914]}}, "biaxial_strain_on_(0 0 1)": {"strain_%": [-2.0, -1.0, 0.0, 1.0, 2.0], "stress_GPa": [-5.47, -2.64, 0.0, 2.47, 4.77], "volume_change_per_unit_strain": 0.71, "band_gap_eV": [3.303, 3.166, 3.032, 2.904, 2.783], "rise_of_the_valence_top_beyond_its_mean_slope_meV": [0, 0, 0, -1, -5], "charge_-1": {"change_in_formation_energy_meV": [412, 210, 0, -214, -428], "mean_distance_from_Mg_to_its_1_nearest_F_Å": [1.912, 1.913, 1.914, 1.915, 1.915], "mean_distance_from_F_to_its_1_nearest_Mg_Å": [1.912, 1.913, 1.914, 1.915, 1.915]}}, "uniaxial_stress_along_[1 0 0]": {"strain_%": [-1.0, 0.0, 1.0], "stress_GPa": [-1.73, 0.0, 1.7], "volume_change_per_unit_strain": 0.24, "band_gap_eV": [3.063, 3.032, 3.002], "charge_-1": {"change_in_formation_energy_meV": [54, 0, -52], "mean_distance_from_Mg_to_its_1_nearest_F_Å": [1.916, 1.914, 1.911], "mean_distance_from_F_to_its_1_nearest_Mg_Å": [1.916, 1.914, 1.911]}}}, "run_times": ["HSE06 relaxation and search for lower states of the perfect supercell, in the DFT code (168 atoms): 39 s on one H100.", "HSE06 relaxation and search for lower states, in the DFT code (169 atoms): 38 s on one H200.", "HSE06 relaxations and searches for lower states under strain of the perfect supercell, in the DFT code, 3 runs (168 atoms): 62 to 110 s each on one H200.", "HSE06 relaxations and searches for lower states under strain, in the DFT code (169 atoms): 203 s on one H200.", "DD-r²SCAN relaxation and search for lower states of the perfect supercell, in the DFT code (168 atoms): 48 s on one H200.", "DD-r²SCAN relaxation and search for lower states, in the DFT code (169 atoms): 47 s on one H200.", "r²SCAN relaxation and search for lower states of the perfect supercell, in the DFT code (168 atoms): 88 s on 16 vCPUs (AMD EPYC).", "r²SCAN relaxation and search for lower states, in the DFT code (169 atoms): 163 s on 16 vCPUs (AMD EPYC)."]}